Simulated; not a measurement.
{"film": "amorphous In–Zn oxide (In:Zn = 5:1)", "defect": "one added Cl", "method": "Plane-wave PAW DFT in our DFT code, at the one k-point (¼, ¼, ¼) and at the film's own fixed lattice. r²SCAN found the structures, with the middle of a smooth cutoff at 330 eV in the searches and then at 540 eV. HSE06, DD-PBE0 and HISS are single points at those structures, at 510 eV. DD-PBE0 has 1/ε∞ = 0.244 of exact exchange, by the film's calculated ε∞, and HISS is a double range-separated hybrid. An even number of electrons was relaxed without spin, and then tested for a lower magnetic state in r²SCAN, but not in the hybrids. \"HSE06, relaxed\" is no single point, but has each structure converged again in HSE06. At each charge DFT relaxed starting structures about the site. Where a first round of those gave a form of the wanted sort, with an even number of electrons, a learned potential proposed more. The lowest form of that sort was taken, which needn't be the lowest in the cell. Where hops were searched, it then settled, step by step, into any lower minimum that it reaches with its charge kept, either over less than 0.2 eV or, if that minimum is no hop away, by a way no higher than its lowest hop. The film wasn't annealed about it. Only the ion Cl⁻ was searched, between the film's atoms or in the place of an O that it pushes out. The first starts lay within about 3.5 Å of the chosen O, and were followed wherever they relaxed to. A hop moves the defect by over 1.5 Å, or changes which anions are bonded to each other. It keeps its charge all the way, and in r²SCAN has a barrier back of at least 0.15 eV. Ways on which the charge leaves for a band weren't aimed at, and don't count. A move of under 2.5 Å counts only if the ion both loses a metal and gains one. Changing places with an O was hardly searched. A hop may only cross the void that it's in, and leaving that can take several times as much, so the lowest doesn't show how mobile it is. A hop's barrier is r²SCAN's highest saddle over the start, with no zero-point energy or correction for images. Where it has several, those within 0.1 eV of that one were tested too, and some lower ones, as where its prefactor is large. Its rate adds the waiting time over any of them that lengthens the wait by a quarter or more in some method. An untested one may still be the slowest. A rate is along that one way, and counts no time in any minimum but the start. A hop's end may fall further. A single hop may be undone, so these aren't the activation energies of diffusion. Rates are from harmonic transition-state theory with quantum modes and no thermal expansion, times Skodje and Truhlar's tunnelling factor for a parabolic barrier. A prefactor is one saddle's rate divided by exp(−barrier/kT), so it includes the zero-point energy, which the barrier leaves out. Every method's rate has r²SCAN's prefactor, in which any other mode within 15 cm⁻¹ of zero counts as 15. A hop is a site's lowest of its sort in r²SCAN, even where the defect would sooner ionise. A site has no value where none of that sort was converged, and may have none where its search suggests a lower one, so those that have one needn't be typical. Nor has it one in a method in which the hop is shallow, with a filled level at its start or a counted saddle over the conduction edge or within 0.3 eV of it. Of a site's hops that end with the same sort of bonds among anions, only the lowest counts, and none does where a lower way was left unjoined. Two sites that lead to one form and hop count once. Each quantity is over the sites that have it in all the methods shown, if there are at least four, and a method that lacks over a fifth of its sites isn't shown. Any groups are by the metals about the defect's anion at the start.", "film's_making": "The film is modelled by 7 cubic, periodic and stoichiometric cells of 174 atoms, with no surface and no hydrogen of their own. A learned potential cooled each from a melt, at 30 K/ps from 1,900 to 700 K, at no pressure. Most compositions were cooled more slowly, but those like this one then tend to crystallise. 1 more of this film's cells was dropped for beginning to crystallise. r²SCAN relaxed the cells to zero pressure, though a cube keeps a shear stress of about 1 GPa, and aged them: it put a vacancy (neutral, and +2) or a proton at each O, or a hydride beside each metal atom, relaxed, undid that and relaxed again, and kept any form that was over 0.04 eV lower with no O–O or metal–metal bond. A wider search can still find lower ones. A sputtered or ALD film isn't made so, and its structure may differ.", "known_errors": {"hops": "At 14 sites of seven such defects in two compositions, r²SCAN's search was repeated with about twice the starts and paths. Two, of F and Cl in an O's place, found lower starts and hadn't ended. Of the others' 14 lowest barriers, eight stayed within 0.05 eV, and six fell, by 3 to 23%, so a lower hop is often missed. Converged again in cells four times as large, in r²SCAN at the lower cutoff, 13 barriers moved by 0.06 eV (root mean square; 4% of their mean), and one of them by about 20%. Another, which moves 26 atoms, didn't converge there. At the same structures, 94 r²SCAN barriers, none of them O₂'s, differed in VASP by 0.05 eV (root mean square; 4% of their mean), and the oxide ion's by 9%. Against the RPA at the same structures, 131 barriers of F, Cl, N₂ and the oxide ion differed by 8% in r²SCAN, 4% in HSE06, 5% in DD-PBE0 and 14% in HISS (root mean squares, over their mean of 1.3 eV). These defects' prefactors weren't tested, and nor was the harmonic approximation."}, "lab_check": {"hops": "We know of no measured barrier or rate that is surely this defect's, so these values are unchecked."}, "density_g/cm³": 6.63, "sites": "7 in 7 cells, each an O that was chosen at random, apart from its cell's others", "of_which_are_in_a_lower_form_of_their_cell,_to_which_the_defect_led,_and_needn't_be_typical": 2, "sites_at_which_a_hop_was_found,_by_charge": {"−1": 7}, "the barrier of the lowest hop found at charge −1 (Cl moves to another place), in eV": {"sites": 7, "mean": {"r²SCAN": 1.29, "HSE06": 1.29, "DD-PBE0": 1.29, "HISS": 1.35, "HSE06, relaxed": 1.3}, "standard_deviation": {"r²SCAN": 0.7, "HSE06": 0.75, "DD-PBE0": 0.75, "HISS": 0.84, "HSE06, relaxed": 0.74}, "least": {"r²SCAN": 0.5, "HSE06": 0.3, "DD-PBE0": 0.31, "HISS": 0.17, "HSE06, relaxed": 0.28}, "most": {"r²SCAN": 2.13, "HSE06": 2.11, "DD-PBE0": 2.11, "HISS": 2.22, "HSE06, relaxed": 2.09}}, "log10 of the rate per second of the lowest hop found at charge −1 (Cl moves to another place), at 100 °C": {"sites": 7, "mean": {"r²SCAN": -4.4, "HSE06": -4.5, "DD-PBE0": -4.5, "HISS": -5.6, "HSE06, relaxed": -4.6}, "standard_deviation": {"r²SCAN": 9.4, "HSE06": 10.0, "DD-PBE0": 10.0, "HISS": 11.2, "HSE06, relaxed": 9.9}}, "log10 of the rate per second of the lowest hop found at charge −1 (Cl moves to another place), at 250 °C": {"sites": 7, "mean": {"r²SCAN": 0.5, "HSE06": 0.5, "DD-PBE0": 0.4, "HISS": -0.3, "HSE06, relaxed": 0.4}, "standard_deviation": {"r²SCAN": 6.6, "HSE06": 7.1, "DD-PBE0": 7.1, "HISS": 7.9, "HSE06, relaxed": 7.0}}, "log10 of the rate per second of the lowest hop found at charge −1 (Cl moves to another place), at 400 °C": {"sites": 7, "mean": {"r²SCAN": 3.3, "HSE06": 3.2, "DD-PBE0": 3.2, "HISS": 2.6, "HSE06, relaxed": 3.1}, "standard_deviation": {"r²SCAN": 5.1, "HSE06": 5.5, "DD-PBE0": 5.4, "HISS": 6.0, "HSE06, relaxed": 5.4}}}